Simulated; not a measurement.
{"series": "Ta clusters on bare C54-TiSi₂(001)", "what_changes": "the number of atoms", "about": "These values are gathered from the members' own records, and the series may have further members that aren't given here. A pair of members is compared in the methods that have both. The methods disagree on it if two put it in opposite orders, each by more than any stated margin, and it's otherwise too close to tell if one is within that margin. Signs are counted likewise. A percentage is null where the mean size is within the margin. Agreement between methods doesn't show that they're right.", "quantities": [{"quantity": "energy per atom over the bulk metal, in eV", "methods_and_checks": ["Slab DFT in our DFT code, on the lowest flat and heaped clusters that a search with learned potentials and DFT found. Each semilocal method relaxed those, and any hybrid's or VASP's values are single points. A positive binding is a gain. One that breaks or much stretches a bond of the slab counts as reacted, and is used only where no other was found, or where most clusters react. A cluster is heaped if an atom sits on top of others, or stands over 1.2 Å above one and clearly further from the slab, so an upright one counts. Any other is called flat, and can be tilted, puckered or even three-dimensional. Either may be a saddle. This method missed our own marks against measurements. In r²SCAN+rVV10, dimers' binding on metals had a median error of 47% (0.09 eV; always guessing the measured median gives 34%), too strong in 6 of 14, with the right sign in 10 of 11 changes over 0.1 eV. Lone atoms' binding, nearly all on metals, had a median error of 26% (0.53 eV; always guessing the measured median gives 15%), too strong in 21 of 26, with the right sign in 48 of 62 changes over 0.1 eV. Whether the flat cluster of six is the lower gave the observed wetting in 50 of 59 pairs, and wrongly said 'wets' in 9 and 'does not wet' in 0, while guessing that metals alone are wetted gets 50. No nitride, silica or passivated face was among these. The search can miss a form's lowest cluster, and the slab, its mesh or a sheet's cell can be too small. A search of twice the effort from another seed, on 25 random pairs whose surface mostly stays intact, ended over 0.1 eV lower for 8 of 129 structures and as much higher for 1 (by at most 1.2 eV, or 11% of that one's binding against free atoms). It found 6 forms that the first hadn't, and missed 3. With a denser mesh (and a metal one layer thicker) or a wider sheet, the binding per atom of 12 clusters of four against free atoms moved by at most 0.09 eV (2%). Heaped less flat moved by at most 0.11 eV (10% of its mean size), but for one case whose new search missed the lowest heap, by 2.0 eV."], "members": [{"member": "2 atoms", "note": "The surface reacts, and a lower structure may well have been missed.", "r²SCAN+rVV10": -1.02, "RPBE": -0.7, "PBEsol": -0.55}, {"member": "3 atoms", "note": "The surface reacts, and a lower structure may well have been missed.", "r²SCAN+rVV10": -0.37, "RPBE": -0.07, "PBEsol": 0.02}], "agreement": {"margin": 0.04, "all methods": {"on_each_member's_sign": {"agree": 1, "disagree": 0, "too_close_to_tell": 1}, "on_each_pair's_order": {"agree": 1, "disagree": 0}}, "RPBE against r²SCAN+rVV10": {"on_each_member's_sign": {"agree": 2, "disagree": 0}, "on_each_pair's_order": {"agree": 1, "disagree": 0}, "mean_difference": 0.31, "mean_absolute_difference_as_percent_of_the_mean_size": 44.6, "mean_absolute_difference_in_changes_between_members_as_percent_of_their_mean_size": 3.1}, "PBEsol against r²SCAN+rVV10": {"on_each_member's_sign": {"agree": 1, "disagree": 0, "too_close_to_tell": 1}, "on_each_pair's_order": {"agree": 1, "disagree": 0}, "mean_difference": 0.43, "mean_absolute_difference_as_percent_of_the_mean_size": 61.9, "mean_absolute_difference_in_changes_between_members_as_percent_of_their_mean_size": 12.3}}}]}